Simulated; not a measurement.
{"series": "V in place of Cu at the dislocations of Cu", "what_changes": "the dislocation", "about": "These values are gathered from the members' own records, and the series may have further members that aren't given here. A pair of members is compared in the methods that have both. The methods disagree on it if two put it in opposite orders, each by more than any stated margin, and it's otherwise too close to tell if one is within that margin. Signs are counted likewise. A percentage is null where the mean size is within the margin. Agreement between methods doesn't show that they're right.", "quantities": [{"quantity": "the binding energy at the best place found, in eV (positive for attraction)", "methods_and_checks": ["Plane-wave PAW DFT, on periodic arrays of dislocations 1 to 4 nm apart. PBEsol relaxed the structures, or RPBE those of Fe, Co and Ni, and the other methods are single points. This kind of calculation narrowly missed its check against measurements. r²SCAN gave 9 of 13 bindings within a factor of 1.5 (median error 18%), while H in Al, N in Fe, O in Ta and Ag in Al were 36 to 70% too weak. Differences between like cases had 13 of 16 signs right, but a median error of 53%, where 50% was allowed. That covers only the hosts Al, Fe, Ni, Cu, Ag, Ta and W."], "members": [{"member": "1/2⟨110⟩ 60° dislocation", "PBEsol": 0.12, "RPBE": 0.11}, {"member": "1/2⟨110⟩ edge dislocation", "PBEsol": 0.1, "RPBE": 0.09}]}]}